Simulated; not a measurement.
{"material": "amorphous Ge₂₅Si₈Te₄₀.₉Se₂₆.₁", "family": "chalcogenide glasses", "design": {"Ge": 25, "As": 0, "Sb": 0, "Si": 8, "Ga": 0, "chalcogens": {"Te": 61, "Se": 39}}, "nominal_atomic_percent": {"Ge": 25, "Si": 8, "Te": 40.87, "Se": 26.13}, "method": "One small cell of this glass, which a learned potential quenched from the melt. r²SCAN-D3 in the DFT code relaxed the atoms without spin, in a cell whose volume the potential had set, and HSE06 was run on the result. A gap lies between a cell's highest filled and lowest empty levels at Γ. The gap without tail states leaves about four orbitals per hundred atoms out of each band. The formation energy is from the elements' crystals, with no correction. The quench is many orders of magnitude faster than any real melt's, and the glass has no hydrogen or pores, so a deposited film may be denser or lighter. This composition may crystallise or unmix when it is really melted. In tests r²SCAN-D3 lowered the potential's resting cells by 20 to 75 meV/atom, so the potential's structures are approximate.", "check_against_measurements": "None of these values has been checked against measurements.", "atoms_in_the_cell": {"Ge": 20, "Se": 21, "Si": 6, "Te": 32}, "shows_crystalline_order": false, "formation_energy_ev_per_atom": -0.066, "r2scan_gap_ev": 0.344, "r2scan_gap_without_tail_states_ev": 1.152, "hse06_gap_ev": 0.63, "hse06_gap_without_tail_states_ev": 1.546, "relaxation": {"converged": true, "steps": 18, "energy_change_ev": -1.977, "largest_force_left_ev_per_angstrom": 0.056}, "structure_from_the_learned_potential": {"cubic_cell_side_angstrom": 13.816, "positions_angstrom": {"Ge": [[1.215, 8.532, 12.084], [10.457, 10.348, 8.944], [13.617, 13.697, 3.784], [6.921, 3.905, 11.478], [3.32, 12.767, 12.198], [3.622, 9.332, 8.941], [11.872, 5.363, 10.137], [13.671, 4.623, 0.267], [9.096, 7.66, 3.188], [8.664, 7.442, 10.054], [7.522, 1.811, 4.461], [0.546, 4.964, 3.734], [12.956, 1.325, 0.57], [13.807, 12.493, 10.87], [10.668, 9.425, 5.422], [1.432, 8.263, 1.72], [4.952, 5.898, 8.987], [4.365, 3.723, 5.97], [1.659, 12.26, 1.079], [9.926, 2.105, 10.197]], "Se": [[5.944, 2.156, 10.148], [6.569, 6.269, 11.002], [9.054, 2.004, 7.947], [6.639, 4.781, 7.459], [7.976, 12.896, 4.152], [8.36, 9.153, 4.909], [9.196, 3.543, 11.962], [5.687, 2.151, 2.834], [7.64, 13.764, 0.454], [11.527, 8.74, 7.526], [9.869, 5.807, 8.85], [0.481, 2.707, 12.836], [1.196, 0.84, 2.043], [5.614, 8.031, 7.639], [2.362, 3.112, 4.108], [12.627, 3.82, 2.223], [11.307, 11.726, 5.562], [13.686, 6.61, 9.159], [10.268, 11.489, 1.846], [11.386, 0.829, 3.514], [13.139, 4.144, 5.791]], "Si": [[1.089, 2.779, 5.978], [10.276, 12.685, 3.784], [7.131, 9.023, 9.027], [5.578, 0.42, 1.372], [8.082, 12.113, 1.962], [6.879, 2.604, 8.127]], "Te": [[2.857, 6.706, 5.462], [2.136, 5.694, 1.005], [11.737, 5.964, 12.78], [5.636, 3.864, 13.711], [8.497, 8.321, 0.735], [12.391, 2.828, 9.732], [11.685, 12.799, 9.202], [3.11, 9.353, 13.662], [13.036, 8.554, 13.799], [10.228, 9.169, 11.275], [5.757, 9.715, 11.12], [4.195, 11.696, 7.798], [5.623, 12.459, 10.757], [13.027, 12.411, 13.348], [4.432, 8.262, 3.789], [1.886, 0.327, 10.399], [0.526, 0.346, 6.253], [0.76, 10.131, 10.061], [9.874, 13.534, 11.208], [2.828, 10.915, 5.509], [0.197, 11.203, 3.127], [7.957, 5.355, 3.638], [5.628, 1.18, 6.417], [2.557, 3.331, 7.934], [11.676, 7.859, 3.612], [8.121, 11.084, 8.01], [4.412, 12.317, 2.499], [5.497, 5.988, 2.537], [1.658, 6.188, 10.946], [6.523, 10.201, 1.479], [4.193, 1.351, 13.309], [1.555, 8.777, 6.795]]}}, "structure_relaxed_by_dft": {"cubic_cell_side_angstrom": 13.816, "positions_angstrom": {"Ge": [[0.933, 8.683, 12.456], [10.513, 10.319, 9.061], [13.579, 13.744, 3.814], [6.8, 3.862, 11.384], [3.535, 12.937, 11.946], [3.722, 9.288, 8.96], [12.008, 5.275, 10.231], [13.613, 4.62, 0.244], [9.236, 7.573, 3.199], [8.696, 7.464, 10.126], [7.709, 1.666, 4.34], [0.585, 5.097, 3.8], [12.598, 1.371, 0.465], [0.18, 12.428, 10.92], [10.716, 9.328, 5.509], [1.439, 8.156, 2.037], [5.088, 5.939, 8.684], [4.289, 3.777, 5.552], [1.576, 12.439, 0.979], [9.885, 2.087, 10.022]], "Se": [[5.704, 2.371, 9.878], [6.646, 6.318, 11.012], [8.888, 1.815, 7.854], [6.861, 4.858, 7.332], [7.96, 12.83, 4.173], [8.435, 9.059, 4.927], [8.993, 3.221, 11.947], [6.042, 2.269, 2.62], [7.705, 13.635, 0.45], [11.635, 8.773, 7.642], [9.907, 5.756, 9.046], [0.276, 2.696, 12.791], [0.777, 1.07, 2.001], [5.799, 8.115, 7.594], [2.386, 3.079, 4.009], [12.595, 4.159, 2.308], [11.309, 11.636, 5.632], [0.058, 6.414, 9.219], [10.281, 11.412, 1.969], [11.299, 0.854, 3.861], [13.164, 4.091, 5.774]], "Si": [[1.148, 2.779, 5.93], [10.294, 12.661, 3.885], [7.206, 9.089, 9.065], [5.692, 0.405, 1.414], [8.055, 11.974, 1.964], [6.798, 2.674, 7.9]], "Te": [[3.172, 6.441, 6.003], [2.103, 5.796, 0.759], [11.849, 6.074, 12.721], [4.908, 3.97, 13.141], [8.598, 8.296, 0.792], [12.25, 2.814, 9.306], [11.774, 12.741, 9.273], [2.808, 9.665, 0.141], [12.964, 8.627, 0.567], [10.117, 9.297, 11.447], [5.659, 9.935, 11.011], [4.129, 11.62, 7.765], [5.902, 12.713, 10.624], [12.964, 12.502, 13.26], [4.574, 7.961, 4.042], [1.927, 0.359, 10.193], [0.832, 0.284, 6.173], [0.802, 10.013, 10.17], [9.932, 13.545, 11.139], [2.484, 10.801, 5.608], [0.071, 11.31, 2.977], [8.132, 5.254, 3.653], [5.616, 1.281, 6.142], [2.718, 3.381, 7.794], [11.798, 7.646, 3.863], [8.241, 11.078, 7.974], [4.544, 12.379, 2.596], [5.653, 5.907, 2.621], [1.556, 6.352, 11.344], [6.492, 10.05, 1.586], [3.971, 1.322, 13.544], [1.257, 8.536, 6.424]]}}, "run_times": ["a learned potential's quench at 0.5 K/ps in LAMMPS, 4 melts to a run, 4 runs (399 to 401 atoms): 7,907 to 8,002 s each on 4 vCPUs (AMD EPYC).", "a learned potential's quench of 6 small cells in LAMMPS (80 atoms): 284 s on 4 vCPUs (AMD EPYC).", "r²SCAN-D3 relaxation, 6 runs (79 to 81 atoms): 139 to 500 s each on 16 vCPUs (AMD EPYC).", "r²SCAN-D3 single point, 6 runs (79 to 81 atoms): 10 to 16 s each on 16 vCPUs (AMD EPYC, Intel Xeon).", "HSE06 single point, 6 runs (79 to 81 atoms): 30 to 72 s each on 16 vCPUs (AMD EPYC, Intel Xeon)."]}